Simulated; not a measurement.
{"formula": "Y2MnIr3", "space_group": "R-3m", "property": "plasma frequency and Fermi velocity", "method": {"name": "r²SCAN", "program": "The DFT code and BoltzTraP2 26.3.1", "known_error": "In our tests on 28 metals, its plasma frequencies missed the measured ones by 13% in the median and were mostly too high, most of all in the magnets Fe and FeSn, at 1.7 and 2.6 times the measured."}, "notes": ["BoltzTraP2 interpolated the bands from 1469 irreducible k-points. The sums over the Fermi surface are at 300 K, without spin–orbit coupling. The plasma frequency is Drude's, unscreened. All electrons are taken to have one mean free path λ, which isn't calculated. Correlations that make electrons heavier are left out.", "These are the figures of the magnetic order that is given, and can change much with that order.", "The remaining notes are on the crystal's structure and ground state.", "r²SCAN can give a metal moments that are too large, or that the real one lacks, and can choose the wrong order."], "caution": "The crystal's structure or ground state is in some doubt; see the notes after the results.", "structure": {"cell": {"a": 5.481, "c": 12.281}, "sites": [["Y", "6c", 0, 0, 0.3739], ["Mn", "3a", 0, 0, 0], ["Ir", "9d", 0.5, 0, 0.5]], "relaxed_in": "r²SCAN", "starting_structure": "a guess, made by putting other elements into another crystal's structure, and relaxing or resizing it with learned potentials"}, "values": {"plasma_frequency_eV": 3.53, "rms_fermi_velocity_1e5_m_per_s": 4.03, "resistivity_times_mean_free_path_1e-16_ohm_m2": 16.9, "lowest_plasma_frequency_eV": 3.45, "highest_plasma_frequency_eV": 3.66, "resistivity_times_mean_free_path_along_best_axis_1e-16_ohm_m2": 15.6, "resistivity_times_mean_free_path_along_worst_axis_1e-16_ohm_m2": 17.7, "spin_polarisation_of_current_percent": 16}, "ground_state": {"method": "r²SCAN", "program": "dft", "energy_above_hull_meV_per_atom": 0, "magnetic_order": "ferromagnetic"}, "notes_on_the_results": {"notes": ["The plasma frequency is 3.45 eV in the ab plane and 3.66 along c, with a root mean square of 3.53.", "The resistivity times λ is 17.7 × 10⁻¹⁶ Ω m² in the ab plane and 15.6 along c, with a harmonic mean of 16.9.", "The mean plasma frequency is 2.69 eV for the majority spin and 2.28 eV for the minority spin, which add in squares. In these sums the two spins have 0.30 and 0.22 states per eV and atom, with root-mean-square velocities of 4.03 and 4.03 × 10⁵ m/s. With one relaxation time, the current's spin polarisation is 16%, in favour of the majority spin.", "The remaining notes are on the crystal's structure and ground state.", "Learned potentials relaxed some other structures of this formula and put them higher, and DFT didn't calculate them, so one may still be lower."]}, "run_times": {"this_property": ["r²SCAN single point with band energies, 8 runs (6 atoms, 1,024 k-points, spin-polarised): from 12 s (bands at 85 k-points) to 28 s (bands at 580 k-points) on 16 vCPUs (AMD EPYC), summing to 2.5 min.", "BoltzTraP2, band interpolation and Boltzmann transport, 4 runs (6 atoms, 12 bands): from 7 s (85 irreducible k-points) to 16 s (1,469 irreducible k-points) on 4 vCPUs (Intel Xeon), summing to 38 s.", "Together these used 42 vCPU-minutes."]}}